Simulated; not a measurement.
{"reaction": "SiH(N(CH3)2)3 + Zn(C2H5)2 → SiH(CH2CH3)(N(CH3)2)2 + Zn(N(CH3)2)(C2H5)", "what": "Exchange of ligands in the gas: N(CH3)2 on Si changes places with C2H5 on the Zn of Zn(C2H5)2.", "about": "One reaction of two uncharged molecules in the gas. The first is a precursor for atomic layer or chemical vapour deposition, a fragment of one or the product of its earlier exchanges, and the other a co-reactant, etchant, by-product or radical that it may meet. Such reactions run where doses overlap, and are only analogues of those on a surface. The reaction was listed by rule, so the same pair may react faster in another way, and its molecules may never have been made. Each is taken as a monomer, though some, such as BH3 and many of Al's, dimerise. Formulas show which atoms are joined, and no multiple bonds.", "method": {"program": "PySCF 2.15.1, in Gaussian basis sets with density fitting. Elements beyond Kr have scalar-relativistic core potentials, and lighter ones no relativity.", "search": "The learned potential OrbMol-v2 searched each molecule's shapes, conformers and spins. It sought the path from random guesses with the bonds half made, and by drawing the free molecules together, and followed each saddle down on both sides. Isomers of one complex are taken to interconvert freely.", "structures": "The lowest few forms of each molecule and the lowest path's saddles were relaxed in ωB97X-D3(BJ), in def2-TZVP with def2-SVP on C and H. So were that path's intermediates, and the reactants' complex and the deepest one where the potential binds them by over 34 kJ/mol, in one whole spin. That functional also gave the harmonic vibrations (by finite differences), the dipoles, the Mayer bond orders and the Hirshfeld charges, whose free atoms are spherical, spin-restricted Hartree–Fock ones.", "energies": "Single points on those structures in def2-TZVPD, with no counterpoise correction. ωB97M-V is the main method, and each molecule has the spin that is lowest in it. Open shells are unrestricted, and so is a singlet saddle, pair's complex or molecule with a partly filled d shell, where ωB97X-D3(BJ) finds that lower. Those states were tested for stability only in that functional, from which the others start. The d⁰ molecules of Cr, Ru and Os were tested too, unless a doubt says otherwise, but are taken as open shells only where all four functionals prefer that by 8 kJ/mol or more, since exact exchange favours it. Other singlet molecules are restricted and untested. r²SCAN has no exact exchange, and usually puts barriers too low. Spin–orbit coupling is left out, but for the levels of free O, OH and halogen atoms, which are from separate first-order PBE0 runs in our DFT code.", "thermal_terms": "Ideal gases at 1 bar, of rigid rotors with unscaled harmonic vibrations, each in one conformer. The entropy of modes under about 100 cm⁻¹ is damped by Grimme's formula. All the methods share these terms.", "rates": "Transition-state theory from the free reactants over each saddle, with Eckart's tunnelling. That is in series with their meeting, as hard spheres 5 Å across, and with the products' parting, by detailed balance with such a meeting (or for a single product, with its falling apart at kT/h). They're forward rates, in the limit of high pressure, with any complex in a steady state. An error of 10 kJ/mol changes one eightfold at 300 °C. The shared entropies' error can be tenfold too, and isn't in the spread."}, "known_errors": ["Against measurements on small molecules, ωB97M-V missed three of our five marks. Its reaction enthalpies are off by 7 kJ/mol on average (8%) in 27 cases with no transition metal, which passed, and by 20 (24%) in 14 with one, which missed. Its 16 rates of abstraction are off threefold on average, which passed. Its 12 other rates are off twentyfold, and their changes between like cases by 106%, which missed. The worst are its only two of transition metals: Ti(NMe2)4 with NH3 is ten million times too slow, for no known reason, and Fe(CO)4 with H2, which changes spin, 20,000 times too fast. Its 20 activation energies are off by 7 kJ/mol (42%), which missed. In that order CCSD(T), which lacks that Ti case, is off by 6%, 16%, elevenfold, eightfold and 21%. Four more cases have no calculated rate. Nearly all the rates are of silanes and germanes, and none is of Mo, W, Ru, Rh or Ir, nor of an exchange between centres, a silylation, an addition to an oxo or a transfer of O.", "In 47 random cases with a rate, most of them small, a separate search from other random starts gave one over ten times higher in 1 (2%), by 300,000 times, and over ten times lower in 2.", "DFT refines only the potential's lowest saddle for a stage, unless that fails. "], "molecules": {"SiH(N(CH3)2)3": {"spin": "singlet", "reacting_bonds": ["Si–N 1.72 Å, order 1.14"], "charges_e": ["Si +0.41"], "dipole_D": 1.03, "symmetry_number": 3}, "Zn(C2H5)2": {"spin": "singlet", "reacting_bonds": ["Zn–C 1.96 Å, order 0.97"], "charges_e": ["Zn +0.48"], "dipole_D": 0.13, "symmetry_number": 2}, "SiH(CH2CH3)(N(CH3)2)2": {"spin": "singlet", "reacting_bonds": ["Si–C 1.87 Å, order 1.07"], "charges_e": ["Si +0.40"], "dipole_D": 0.65, "symmetry_number": 1}, "Zn(N(CH3)2)(C2H5)": {"spin": "singlet", "reacting_bonds": ["Zn–N 1.82 Å, order 0.98"], "charges_e": ["Zn +0.50"], "dipole_D": 0.35, "symmetry_number": 1}}, "reaction_enthalpy_at_298_K_kJ_mol": {"ωB97M-V": 33.0, "PW6B95-D3(BJ)": 31.1, "PBE0-D3(BJ)": 29.4, "r²SCAN-D4": 27.6, "range": "5.4 kJ/mol, 18% of their mean size", "signs": "agree"}, "of_which_zero_point_kJ_mol": -0.4, "reaction_entropy_at_298_K_J_mol_K": 20.3, "ωB97M-V_reaction_free_energy_at_1_bar_kJ_mol": {"100 °C": 25.6, "200 °C": 23.8, "300 °C": 22.2, "400 °C": 20.5}, "paths": [{"whole_spin": "singlet", "tries": 212, "path": "The lowest found. A lower one may exist.", "stages": [{"saddle_between": "the reactants' complex and the products' complex, by descents on the potential, whose saddle is like this one", "imaginary_mode_cm-1": "170i", "enthalpy_over_the_free_reactants_at_298_K_kJ_mol": {"ωB97M-V": 81.8, "PW6B95-D3(BJ)": 75.4, "PBE0-D3(BJ)": 80.9, "r²SCAN-D4": 80.5, "range": "6.4 kJ/mol, 8% of their mean size", "signs": "agree"}, "of_which_zero_point_kJ_mol": 12.0, "entropy_at_298_K_J_mol_K": -227.7, "parting": ["Si–N 1.81 Å, order 0.84", "Zn–C 2.21 Å, order 0.42"], "forming": ["Si–C 2.45 Å, order 0.52", "Zn–N 2.15 Å, order 0.33"], "other_bonds_between_the_two": ["N–Zn 2.18 Å, order 0.31"], "charge_on_the_first_reactants_atoms_e": 0.03, "structure_Å": "C 0.00 0.00 0.00; H -0.44 0.66 -0.77; H -0.77 -0.71 0.32; H 0.82 -0.57 -0.48; N 0.50 0.77 1.13; C 1.51 1.71 0.70; H 1.14 2.28 -0.18; H 2.45 1.22 0.38; H 1.76 2.44 1.48; Si -0.13 0.48 2.71; H -1.41 -0.15 2.19; N -0.95 1.71 3.76; C -0.68 3.12 3.44; H 0.37 3.26 3.20; H -1.28 3.45 2.58; H -0.93 3.76 4.30; C -2.39 1.55 3.98; H -2.97 1.81 3.08; H -2.71 2.21 4.81; H -2.64 0.52 4.25; N 0.19 -0.89 3.88; C -0.94 -1.77 4.17; H -1.18 -2.43 3.31; H -0.70 -2.41 5.03; H -1.84 -1.20 4.41; C 1.38 -1.72 3.65; H 1.67 -2.25 4.57; H 2.23 -1.12 3.31; H 1.17 -2.48 2.88; Zn 0.42 0.85 5.17; C 0.66 1.07 7.12; H 0.00 0.36 7.66; H 0.31 2.07 7.42; C 2.12 0.87 7.56; H 2.48 -0.15 7.31; H 2.26 1.01 8.64; H 2.80 1.58 7.05; C 1.99 1.26 3.67; H 2.44 0.62 4.46; H 2.47 0.84 2.78; C 2.55 2.67 3.94; H 3.64 2.65 4.10; H 2.37 3.38 3.12; H 2.10 3.12 4.84"}], "lowest_complexes_found": [{"what": "the reactants' complex", "enthalpy_over_the_free_reactants_at_298_K_kJ_mol": {"ωB97M-V": -43.4, "PW6B95-D3(BJ)": -42.3, "PBE0-D3(BJ)": -36.3, "r²SCAN-D4": -40.0, "range": "7.1 kJ/mol, 18% of their mean size", "signs": "agree"}, "entropy_at_298_K_J_mol_K": -200.3, "parting": ["Si–N 1.74 Å, order 1.01", "Zn–C 1.99 Å, order 0.97"], "forming": ["Si–C 3.65 Å, order 0.03", "Zn–N 2.44 Å, order 0.12"], "charge_on_the_first_reactants_atoms_e": 0.2}]}], "rates": {"°C": [100, 200, 300, 400], "log10_rate_constant_cm3_per_molecule_and_s": {"ωB97M-V": [-29.7, -27.1, -25.3, -24.0], "PW6B95-D3(BJ)": [-28.8, -26.4, -24.7, -23.6], "PBE0-D3(BJ)": [-29.6, -27.0, -25.2, -24.0], "r²SCAN-D4": [-29.5, -26.9, -25.2, -24.0], "range": [0.9, 0.7, 0.6, 0.4]}, "ωB97M-V_log10_chance_per_collision": [-20.1, -17.6, -15.8, -14.6], "ωB97M-V_limited_at_300_°C_by": "a saddle", "ωB97M-V_tunnelling_factor_at_the_highest_saddle": [1.0, 1.0, 1.0, 1.0]}, "run_times": ["search over shapes, conformers and spins, with the learned potential OrbMol-v2, 2 runs (27 to 29 atoms): 78 to 83 s each on 16 vCPUs (AMD EPYC, Intel Xeon).", "ωB97X-D3(BJ) relaxations and vibrations, and single points in four functionals, in PySCF (29 atoms): 1,733 s on 16 vCPUs (AMD EPYC).", "search over shapes, conformers and spins, with the learned potential OrbMol-v2, 2 runs (15 to 17 atoms): 30 to 48 s each on 4 vCPUs (AMD EPYC).", "ωB97X-D3(BJ) relaxations and vibrations, and single points in four functionals, in PySCF, 3 runs (15 to 27 atoms): 303 to 2,844 s each on 8 vCPUs (AMD EPYC, Intel Xeon).", "search for a reaction's path, with the learned potential OrbMol-v2 (44 atoms): 4,801 s on 16 vCPUs (AMD EPYC).", "ωB97X-D3(BJ) saddle search and vibrations, and single points in four functionals, in PySCF (44 atoms): 10,078 s on 32 vCPUs (AMD EPYC).", "ωB97X-D3(BJ) relaxation of a complex, its vibrations, and single points in four functionals, in PySCF (44 atoms): 7,750 s on 32 vCPUs (AMD EPYC).", "search for a reaction's path, with the learned potential OrbMol-v2 (44 atoms): 1,353 s on 32 vCPUs (Intel Xeon)."]}